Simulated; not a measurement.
{"formula": "Ba3Zn4Si2", "space_group": "C2/m", "property": "magnetic ground state among collinear orders", "method": {"name": "r²SCAN", "program": "dft", "known_error": "On metals with no moment on V to Ni or in an f shell in our tests, it told rightly whether a magnet has a net moment or is an antiferromagnet in 4 of 7, gave moments to 7 of 18 that have no magnetic order, and made weak magnets' moments several times too large. Its competing phases and elements may have used any of our builds. Put on one zero, their energies agreed within 0.13 meV per atom in nine of ten, but about one magnetic run in fifty ended in another state."}, "notes": ["The moments are spins alone, and a site's is that within a sphere whose radius is about 0.4 of its atom's shortest bond.", "A label such as Ba1 counts that element's sites, in the structure's order.", "The polarisation is averaged over about 0.1 eV."], "caution": "Some of these results are doubtful; see the notes after them.", "values": {"magnetic_order": "ferromagnetic", "kind_of_order_is_decided_in_this_method": false, "net_moment_μB_per_formula_unit": 0.66, "magnetisation_T": 0.031, "site_moments_μB": {"Ba1": 0.06, "Ba2": 0.03}, "spin_polarisation_at_fermi_level_percent": 0, "list_of_orders": [{"order": "parallel spins", "energy_meV_per_magnetic_atom": 0}, {"order": "no moments", "energy_meV_per_magnetic_atom": 3.6}]}, "structure": {"cell": {"a": 12.464, "b": 4.342, "c": 9.163, "beta": 96}, "sites": [["Ba", "2a", 0, 0, 0], ["Ba", "4i", 0.3377, 0, 0.3395], ["Zn", "4i", 0.0595, 0, 0.3818], ["Zn", "4i", 0.2791, 0, 0.9341], ["Si", "4i", 0.3867, 0, 0.7201]], "relaxed_in": "r²SCAN", "starting_structure": "a guess, made by putting other elements into a known structure and scaling its cell"}, "ground_state": {"method": "r²SCAN", "program": "dft", "energy_above_hull_meV_per_atom": 30}, "notes_on_the_results": {"notes": ["By their coarse meshes of k-points, the list's energies can be several meV off.", "The magnetic order is undecided, since the lowest states are too close to rank with confidence. One of them has no moments, and the values are for another. DFT often gives a metal weak moments that the real one lacks, so this one's may not be real.", "No state is clearly lower than this one, of those found from seven collinear starts. The list's distances and energies, per Ba, are from rougher runs with fewer k-points, on the structure relaxed from parallel spins. With the two compared states relaxed and with the full k-points, the best other state lies 1.1 meV per Ba higher. Most of the moment lies outside the spheres of the atoms that count as magnetic, so these energies aren't couplings between those atoms' spins. One rougher run, whose opposed spins are slight within the atomic spheres, ended 2.2 meV per Ba above parallel spins, and isn't counted among the other states."]}}